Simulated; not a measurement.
{"material": "Fdd2 Ba₃P₄(110) on Fm-3m Li₂O(111)", "family": "junctions of semiconductors and insulators", "design": {"substrate": "Li2O", "film": "Ba3P4", "fit": 1}, "method": "One abrupt interface between two stoichiometric slabs in vacuum, at 0 K, with the film strained to the substrate. Indices are on the axes of each space group's standard setting. Each crystal was relaxed beforehand in r²SCAN+rVV10 in VASP. The learned potential PET-MAD ranked its faces and endings, and with D3 chose the arrangement, and but for magnetic metals and some other magnets set the film's thinning and inner displacements and each slab's far face, which DFT holds as they are. r²SCAN+rVV10 in our DFT code (PAW, 480 eV, dipole correction) relaxed up to 6 Å on each side of the interface, and the same atoms of each slab alone, for up to three pairs of endings. The values are those of the pair with the highest work of separation less the cost of its two cuts, which is the potential's less what the bare slabs gain in DFT. Band edges are those of the unstrained bulk crystals in HSE06, plus any spin–orbit shift from r²SCAN in VASP, lined up by the atoms' potentials in each slab's middle, and followed to the interface along any field there.", "check_against_measurements": {"summary": "The valence offsets were compared with published measurements on 103 pairs, whatever face was measured, and the conduction offsets on 40, many of them derived from measured gaps. They were 0.91 and 0.93 eV off (root mean square). Half of the valence offsets were within 0.38 eV, but 19 missed by over 1 eV, and the worst by 3.9 eV. Sorted afterwards, those with a face that is said to be made neutral by a partly filled plane, or with a warning of a field, did no better than predicting no change, and those with a gap of over 6 eV were about 1.2 eV off. The work and the dipole are unchecked. About a fifth of the library was added after this comparison: most of its magnets, ordered alloys and semimetals, every crystal of over 24 atoms, and those with Pr, Nd or a noble gas.", "properties": {"valence offset": {"bar": "missed, with a mean error in a change of 0.92 eV, against a bar of 0.35 and 1.76 for predicting no change", "least_change_taken_as_resolved": "0.95 eV"}, "conduction offset": {"bar": "missed, with a mean error in a change of 0.70 eV, against a bar of 0.35 and 1.42 for predicting no change", "least_change_taken_as_resolved": "0.95 eV"}}}, "known_limit": "Our DFT code often warns that a k-mesh, which is shifted off Γ, lacks the crystal's symmetry. For 107 bulk crystals with that warning, the HSE06 gaps were within 0.1 eV of VASP's. Its effect on the slabs is untested.", "warnings": ["Nothing tests how far the two crystals would react in time, or whether this interface could be grown. Other faces, endings or oxygen contents can give very different values."], "substrate": {"formula": "Li2O", "space_group": "Fm-3m", "lattice_lengths_A": [4.565, 4.565, 4.565], "face": "(111)", "cells_in_the_ending": 1, "outer_planes_before_relaxing": "Li, O at 0.7 Å, Li at 1.3 Å, Li at 2.6 Å", "on_the_relaxed_bare_face": "each element's outermost atom lies at a depth of 0.0 Å for Li and 0.6 Å for O", "hse06_gap_eV": 6.67, "r2scan_rvv10_gap_without_spin_orbit_coupling_eV": 5.72, "spin_orbit_coupling_included": false, "bare_ionisation_energy_eV": 4.97, "bare_electron_affinity_eV": -1.69}, "film": {"formula": "Ba3P4", "space_group": "Fdd2", "lattice_lengths_A": [14.824, 18.217, 6.184], "face": "(110)", "cells_in_the_ending": 1, "outer_planes_before_relaxing": "P, Ba₂ at 0.7 Å, P₃ at 1.8 Å, Ba₂ at 2.6 Å", "on_the_relaxed_bare_face": "each element's outermost atom lies at a depth of 0.0 Å for P and 0.6 Å for Ba", "note": "The lattice lengths are the unstrained crystal's, and the bare levels the strained film's.", "hse06_gap_eV": 1.07, "r2scan_rvv10_gap_without_spin_orbit_coupling_eV": 0.64, "spin_orbit_coupling_included": true, "bare_ionisation_energy_eV": 3.37, "bare_electron_affinity_eV": 2.3}, "fit": "1 cell of Ba₃P₄(110) on 8 of Li₂O(111), with [001] along [10-1], in 72.2 Å² and 224 atoms; the film is strained by +4.4% and −4.8% in the plane and +0.1% along its normal", "values": {"valence_offset_eV": 2.23, "conduction_offset_eV": -3.37, "work_of_separation_J_per_m2": 0.38, "shortest_distance_across_A": 2.49, "interface_dipole_eV": 0.63, "alignment": "straddling (type I), with the lower conduction edge in Ba₃P₄ and the higher valence edge in Ba₃P₄"}, "standard_errors": {}, "definitions": {"valence_offset_eV": "The film's valence edge less the substrate's.", "conduction_offset_eV": "The film's conduction edge less the substrate's.", "work_of_separation_J_per_m2": "The energy to part the interface into two relaxed slabs, with the film still strained.", "shortest_distance_across_A": "The shortest distance between an atom of the substrate and one of the film.", "interface_dipole_eV": "How far joining raises the film's levels against the substrate's, from where a common vacuum level puts them."}, "search": ["the learned potential PET-MAD, with D3's dispersion, relaxed 32 placings, and has a work of separation of 0.53 J/m² for this one", "Li₂O ends, before relaxing and in one cell of its face, in Li, O at 0.7 Å, Li at 1.3 Å, Li at 2.6 Å", "Ba₃P₄ ends, before relaxing and in one cell of its face, in P, Ba₂ at 0.7 Å, P₃ at 1.8 Å, Ba₂ at 2.6 Å"], "other_endings": [], "bonding": "shortest distance across 2.49 Å (P–Li, the film's atom first); contacts within 1.17 times their covalent radii and 0.7 Å of both atoms' shortest: P–Li 2.8 per nm² at 2.49–2.56 Å, Ba–O 2.8 per nm² at 2.87–3.21 Å, Ba–Li 8.3 per nm² at 2.89–3.40 Å", "structure": {"cell_A": [[6.455, 0.0, 0.0], [0.0, 11.181, 0.0], [0.0, 0.0, 56.0]], "symbols": "Li O Li Li O Li Li O Li Li O Li Li O Li Li O Li Li O Li Li O Li Li O Li Li O Li Li O Li Li O Li Li O Li Li O Li Li O Li Li O Li Li O Li Li O Li Li O Li Li O Li Li O Li Li O Li Li O Li Li O Li Li O Li Li O Li Li O Li Li O Li Li O Li Li O Li Li O Li Li O Li Li O Li Li O Li Li O Li Li O Li Li O Li Li O Li Li O Li Li O Li Li O Li Li O Li Li O Li Li O Li Li O Li Li O Li Li O Li Li O Li Li O Li Li O Li Li O Li Li O Li Li O Li Li O Li Li O Li Li O Li P Ba Ba P P P Ba Ba P P P Ba Ba P P Ba Ba P P P Ba Ba P P P Ba Ba P P Ba Ba P P P Ba Ba P P P Ba Ba P P Ba Ba P P P Ba Ba P P P Ba Ba P", "substrate_atoms": 168, "positions_from_the_learned_potential_A": [[0.0, 1.86, 7.39], [4.84, 2.79, 8.02], [1.62, 0.93, 8.68], [4.84, 2.79, 9.99], [1.62, 0.93, 10.65], [0.0, 1.86, 11.3], [1.61, 0.93, 12.6], [0.0, 1.86, 13.26], [4.84, 2.8, 13.92], [0.0, 1.86, 15.24], [4.84, 2.8, 15.9], [1.61, 0.93, 16.55], [4.84, 2.8, 17.87], [1.61, 0.93, 18.53], [0.0, 1.86, 19.19], [1.61, 0.94, 20.48], [6.44, 1.87, 21.16], [4.85, 2.78, 21.75], [0.02, 1.84, 23.18], [6.45, 11.18, 23.73], [1.69, 0.94, 24.48], [3.23, 1.86, 7.39], [1.62, 2.79, 8.02], [4.85, 0.93, 8.68], [1.61, 2.79, 9.99], [4.85, 0.93, 10.65], [3.23, 1.86, 11.3], [4.84, 0.93, 12.6], [3.23, 1.86, 13.26], [1.61, 2.8, 13.92], [3.23, 1.86, 15.24], [1.61, 2.8, 15.9], [4.84, 0.93, 16.55], [1.61, 2.8, 17.87], [4.84, 0.93, 18.53], [3.23, 1.86, 19.19], [4.85, 0.93, 20.47], [3.24, 1.89, 21.13], [1.61, 2.78, 21.78], [3.21, 1.89, 23.11], [3.2, 0.03, 23.53], [4.79, 0.77, 24.34], [1.62, 4.66, 7.39], [0.0, 5.59, 8.02], [3.23, 3.73, 8.68], [0.0, 5.59, 9.99], [3.23, 3.73, 10.65], [1.61, 4.66, 11.3], [3.23, 3.73, 12.6], [1.61, 4.66, 13.26], [0.0, 5.59, 13.92], [1.61, 4.66, 15.24], [0.0, 5.59, 15.9], [3.23, 3.73, 16.55], [0.0, 5.59, 17.87], [3.23, 3.73, 18.53], [1.61, 4.66, 19.19], [3.22, 3.74, 20.48], [1.62, 4.67, 21.14], [6.43, 5.6, 21.82], [1.64, 4.64, 23.04], [1.61, 2.81, 23.72], [3.05, 3.77, 24.56], [0.0, 7.45, 7.39], [4.84, 8.38, 8.02], [1.62, 6.52, 8.68], [4.84, 8.38, 9.99], [1.62, 6.52, 10.65], [0.0, 7.45, 11.3], [1.61, 6.52, 12.6], [0.0, 7.45, 13.26], [4.84, 8.39, 13.92], [0.0, 7.45, 15.24], [4.84, 8.39, 15.9], [1.61, 6.52, 16.55], [4.84, 8.39, 17.87], [1.61, 6.52, 18.53], [0.0, 7.45, 19.19], [1.61, 6.52, 20.5], [0.0, 7.46, 21.19], [4.84, 8.36, 21.8], [0.02, 7.5, 23.18], [0.01, 5.57, 23.74], [1.56, 6.4, 24.39], [4.84, 4.66, 7.39], [3.23, 5.59, 8.02], [0.0, 3.73, 8.68], [3.23, 5.59, 9.99], [0.0, 3.73, 10.65], [4.84, 4.66, 11.3], [6.46, 3.73, 12.6], [4.84, 4.66, 13.26], [3.23, 5.59, 13.92], [4.84, 4.66, 15.24], [3.23, 5.59, 15.9], [6.46, 3.73, 16.55], [3.23, 5.59, 17.87], [0.0, 3.73, 18.53], [4.84, 4.66, 19.19], [0.01, 3.74, 20.49], [4.84, 4.64, 21.18], [3.25, 5.6, 21.81], [4.81, 4.57, 23.18], [4.86, 2.79, 24.06], [0.14, 3.79, 24.4], [3.23, 7.45, 7.39], [1.62, 8.38, 8.02], [4.85, 6.52, 8.68], [1.61, 8.38, 9.99], [4.85, 6.52, 10.65], [3.23, 7.45, 11.3], [4.84, 6.52, 12.6], [3.23, 7.45, 13.26], [1.61, 8.39, 13.92], [3.23, 7.45, 15.24], [1.61, 8.39, 15.9], [4.84, 6.52, 16.55], [1.61, 8.39, 17.87], [4.84, 6.52, 18.53], [3.23, 7.45, 19.19], [4.84, 6.52, 20.49], [3.23, 7.46, 21.18], [1.62, 8.39, 21.8], [3.21, 7.46, 23.18], [3.22, 5.59, 23.8], [4.89, 6.43, 24.32], [1.62, 10.25, 7.39], [0.0, 11.18, 8.02], [3.23, 9.32, 8.68], [0.0, 11.18, 9.99], [3.23, 9.32, 10.65], [1.61, 10.25, 11.3], [3.23, 9.32, 12.6], [1.61, 10.25, 13.26], [0.0, 11.18, 13.92], [1.61, 10.25, 15.24], [0.0, 11.18, 15.9], [3.23, 9.32, 16.55], [0.0, 11.18, 17.87], [3.23, 9.32, 18.53], [1.61, 10.25, 19.19], [3.23, 9.31, 20.48], [1.6, 10.24, 21.13], [6.45, 0.02, 21.77], [1.57, 10.32, 23.07], [1.65, 8.37, 23.95], [3.24, 9.53, 24.27], [4.84, 10.25, 7.39], [3.23, 11.18, 8.02], [0.0, 9.32, 8.68], [3.23, 11.18, 9.99], [0.0, 9.32, 10.65], [4.84, 10.25, 11.3], [6.46, 9.32, 12.6], [4.84, 10.25, 13.26], [3.23, 11.18, 13.92], [4.84, 10.25, 15.24], [3.23, 11.18, 15.9], [6.46, 9.32, 16.55], [3.23, 11.18, 17.87], [0.0, 9.32, 18.53], [4.84, 10.25, 19.19], [6.45, 9.32, 20.48], [4.85, 10.23, 21.12], [3.22, 0.01, 21.71], [4.88, 10.24, 23.03], [4.82, 8.36, 23.87], [6.43, 9.43, 24.54], [0.47, 2.68, 48.61], [0.17, 5.62, 47.94], [1.74, 0.05, 47.87], [1.82, 3.07, 46.92], [5.17, 10.37, 46.9], [0.07, 8.64, 46.93], [3.38, 8.13, 45.75], [5.02, 2.32, 46.1], [0.06, 7.2, 45.18], [5.04, 5.53, 45.26], [1.7, 1.71, 45.06], [1.82, 4.73, 44.1], [0.14, 10.17, 43.95], [0.28, 2.08, 43.35], [3.51, 9.33, 42.89], [3.39, 1.27, 42.29], [5.03, 6.67, 42.13], [4.9, 9.72, 41.19], [1.89, 5.94, 41.1], [3.28, 4.21, 41.1], [0.16, 3.47, 40.25], [1.77, 9.07, 40.24], [3.27, 2.74, 39.4], [1.89, 1.01, 39.39], [4.9, 8.41, 39.31], [5.04, 0.29, 38.36], [3.39, 5.69, 38.19], [3.51, 8.81, 37.6], [0.28, 4.88, 37.14], [0.16, 7.99, 36.54], [1.81, 2.21, 36.38], [1.67, 5.27, 35.43], [5.12, 1.48, 35.34], [0.05, 10.94, 35.34], [3.39, 10.2, 34.49], [5.0, 4.62, 34.49], [0.05, 9.47, 33.65], [5.12, 7.74, 33.63], [1.67, 3.96, 33.56], [1.81, 7.02, 32.6], [0.16, 1.23, 32.44], [0.28, 4.35, 31.85], [3.44, 0.42, 31.48], [3.35, 3.51, 30.73], [5.01, 8.92, 30.63], [4.87, 0.81, 29.78], [1.78, 8.13, 29.47], [3.27, 6.48, 29.52], [0.15, 5.54, 28.92], [1.74, 0.17, 28.74], [3.32, 5.05, 27.8], [1.96, 3.33, 27.67], [4.99, 10.65, 27.97], [5.04, 2.48, 26.79], [3.3, 7.99, 26.6], [3.6, 11.03, 26.34]], "relaxed_positions_A": [[0.0, 1.86, 7.39], [4.84, 2.79, 8.02], [1.62, 0.93, 8.68], [4.84, 2.79, 9.99], [1.62, 0.93, 10.65], [0.0, 1.86, 11.3], [1.61, 0.93, 12.6], [0.0, 1.86, 13.26], [4.84, 2.8, 13.92], [0.0, 1.86, 15.24], [4.84, 2.8, 15.9], [1.61, 0.93, 16.55], [4.84, 2.8, 17.87], [1.61, 0.93, 18.53], [0.0, 1.86, 19.19], [1.61, 0.94, 20.49], [6.44, 1.87, 21.16], [4.85, 2.78, 21.8], [0.01, 1.84, 23.22], [6.45, 11.18, 23.75], [1.69, 0.91, 24.51], [3.23, 1.86, 7.39], [1.62, 2.79, 8.02], [4.85, 0.93, 8.68], [1.61, 2.79, 9.99], [4.85, 0.93, 10.65], [3.23, 1.86, 11.3], [4.84, 0.93, 12.6], [3.23, 1.86, 13.26], [1.61, 2.8, 13.92], [3.23, 1.86, 15.24], [1.61, 2.8, 15.9], [4.84, 0.93, 16.55], [1.61, 2.8, 17.87], [4.84, 0.93, 18.53], [3.23, 1.86, 19.19], [4.84, 0.93, 20.49], [3.24, 1.89, 21.14], [1.6, 2.78, 21.81], [3.21, 1.89, 23.14], [3.2, 0.03, 23.56], [4.76, 0.77, 24.4], [1.62, 4.66, 7.39], [0.0, 5.59, 8.02], [3.23, 3.73, 8.68], [0.0, 5.59, 9.99], [3.23, 3.73, 10.65], [1.61, 4.66, 11.3], [3.23, 3.73, 12.6], [1.61, 4.66, 13.26], [0.0, 5.59, 13.92], [1.61, 4.66, 15.24], [0.0, 5.59, 15.9], [3.23, 3.73, 16.55], [0.0, 5.59, 17.87], [3.23, 3.73, 18.53], [1.61, 4.66, 19.19], [3.22, 3.73, 20.51], [1.61, 4.67, 21.15], [6.43, 5.6, 21.85], [1.65, 4.64, 23.08], [1.61, 2.81, 23.76], [3.05, 3.76, 24.63], [0.0, 7.45, 7.39], [4.84, 8.38, 8.02], [1.62, 6.52, 8.68], [4.84, 8.38, 9.99], [1.62, 6.52, 10.65], [0.0, 7.45, 11.3], [1.61, 6.52, 12.6], [0.0, 7.45, 13.26], [4.84, 8.39, 13.92], [0.0, 7.45, 15.24], [4.84, 8.39, 15.9], [1.61, 6.52, 16.55], [4.84, 8.39, 17.87], [1.61, 6.52, 18.53], [0.0, 7.45, 19.19], [1.61, 6.52, 20.52], [-0.0, 7.46, 21.19], [4.84, 8.36, 21.82], [0.01, 7.52, 23.2], [0.01, 5.58, 23.79], [1.58, 6.46, 24.4], [4.84, 4.66, 7.39], [3.23, 5.59, 8.02], [0.0, 3.73, 8.68], [3.23, 5.59, 9.99], [0.0, 3.73, 10.65], [4.84, 4.66, 11.3], [6.46, 3.73, 12.6], [4.84, 4.66, 13.26], [3.23, 5.59, 13.92], [4.84, 4.66, 15.24], [3.23, 5.59, 15.9], [6.46, 3.73, 16.55], [3.23, 5.59, 17.87], [0.0, 3.73, 18.53], [4.84, 4.66, 19.19], [0.0, 3.74, 20.51], [4.84, 4.65, 21.2], [3.25, 5.61, 21.84], [4.8, 4.57, 23.22], [4.86, 2.79, 24.06], [0.13, 3.78, 24.43], [3.23, 7.45, 7.39], [1.62, 8.38, 8.02], [4.85, 6.52, 8.68], [1.61, 8.38, 9.99], [4.85, 6.52, 10.65], [3.23, 7.45, 11.3], [4.84, 6.52, 12.6], [3.23, 7.45, 13.26], [1.61, 8.39, 13.92], [3.23, 7.45, 15.24], [1.61, 8.39, 15.9], [4.84, 6.52, 16.55], [1.61, 8.39, 17.87], [4.84, 6.52, 18.53], [3.23, 7.45, 19.19], [4.85, 6.52, 20.51], [3.23, 7.46, 21.18], [1.62, 8.39, 21.83], [3.21, 7.48, 23.2], [3.21, 5.6, 23.82], [4.87, 6.45, 24.33], [1.62, 10.25, 7.39], [0.0, 11.18, 8.02], [3.23, 9.32, 8.68], [0.0, 11.18, 9.99], [3.23, 9.32, 10.65], [1.61, 10.25, 11.3], [3.23, 9.32, 12.6], [1.61, 10.25, 13.26], [0.0, 11.18, 13.92], [1.61, 10.25, 15.24], [0.0, 11.18, 15.9], [3.23, 9.32, 16.55], [0.0, 11.18, 17.87], [3.23, 9.32, 18.53], [1.61, 10.25, 19.19], [3.23, 9.31, 20.5], [1.6, 10.24, 21.13], [6.45, 0.02, 21.79], [1.57, 10.3, 23.09], [1.63, 8.39, 23.91], [3.22, 9.53, 24.35], [4.84, 10.25, 7.39], [3.23, 11.18, 8.02], [0.0, 9.32, 8.68], [3.23, 11.18, 9.99], [0.0, 9.32, 10.65], [4.84, 10.25, 11.3], [6.46, 9.32, 12.6], [4.84, 10.25, 13.26], [3.23, 11.18, 13.92], [4.84, 10.25, 15.24], [3.23, 11.18, 15.9], [6.46, 9.32, 16.55], [3.23, 11.18, 17.87], [0.0, 9.32, 18.53], [4.84, 10.25, 19.19], [6.45, 9.32, 20.5], [4.85, 10.23, 21.13], [3.22, 0.02, 21.74], [4.86, 10.24, 23.06], [4.82, 8.36, 23.89], [6.44, 9.43, 24.57], [0.47, 2.7, 48.71], [0.16, 5.64, 48.05], [1.74, 0.08, 47.98], [1.82, 3.09, 47.02], [5.16, 10.4, 47.01], [0.07, 8.66, 47.04], [3.38, 8.15, 45.86], [5.02, 2.34, 46.21], [0.06, 7.22, 45.29], [5.04, 5.55, 45.37], [1.7, 1.73, 45.17], [1.82, 4.76, 44.21], [0.14, 10.2, 44.06], [0.28, 2.1, 43.46], [3.51, 9.36, 43.0], [3.39, 1.29, 42.4], [5.03, 6.69, 42.24], [4.9, 9.75, 41.29], [1.89, 5.96, 41.21], [3.28, 4.24, 41.21], [0.16, 3.5, 40.35], [1.77, 9.09, 40.35], [3.27, 2.77, 39.51], [1.89, 1.04, 39.5], [4.9, 8.43, 39.42], [5.03, 0.32, 38.47], [3.39, 5.71, 38.3], [3.51, 8.83, 37.71], [0.28, 4.9, 37.25], [0.16, 8.02, 36.65], [1.8, 2.24, 36.49], [1.67, 5.29, 35.54], [5.12, 1.51, 35.45], [0.05, 10.96, 35.45], [3.39, 10.23, 34.6], [4.99, 4.64, 34.6], [0.05, 9.49, 33.76], [5.12, 7.77, 33.74], [1.67, 3.98, 33.67], [1.81, 7.04, 32.71], [0.16, 1.26, 32.55], [0.28, 4.38, 31.96], [3.47, 0.41, 31.6], [3.35, 3.48, 30.84], [5.02, 8.91, 30.75], [4.89, 0.78, 29.88], [1.79, 8.11, 29.52], [3.28, 6.45, 29.63], [0.17, 5.49, 29.03], [1.77, 0.12, 28.86], [3.35, 5.01, 27.9], [1.97, 3.29, 27.75], [5.02, 10.64, 28.04], [5.04, 2.45, 26.91], [3.47, 7.98, 26.78], [3.62, 11.0, 26.4]], "largest_force_eV_per_A": 0.044}, "run_times": ["structure search with the learned potential PET-MAD and D3 (224 atoms): 411 s on 16 vCPUs (AMD EPYC).", "r²SCAN+rVV10 potentials and edges of a bulk crystal in our DFT code, 2 runs (3 to 14 atoms): 4 to 18 s each on 16 vCPUs (AMD EPYC, Intel Xeon).", "HSE06 band edges of a bulk crystal in our DFT code, 2 runs (3 to 14 atoms): 4 to 19 s each on 16 vCPUs (AMD EPYC).", "r²SCAN+rVV10 relaxation of a slab in our DFT code, 3 runs (56 to 224 atoms): 61 to 940 s each on 16 vCPUs (AMD EPYC, Intel Xeon).", "r²SCAN+rVV10 single point of a slab in our DFT code, 3 runs (56 to 224 atoms): 30 to 237 s each on 16 vCPUs (AMD EPYC, Intel Xeon)."]}